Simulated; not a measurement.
{"material": "Pbam PbZrO₃(100) on F-43m BN(110)", "family": "junctions of semiconductors and insulators", "design": {"substrate": "BN F-43m", "film": "PbZrO3", "fit": 1}, "method": "One abrupt interface between two stoichiometric slabs in vacuum, at 0 K, with the film strained to the substrate. Indices are on the axes of each space group's standard setting. Each crystal was relaxed beforehand in r²SCAN+rVV10 in VASP. The learned potential PET-MAD ranked its faces and endings, and with D3 chose the arrangement, and but for magnetic metals and some other magnets set the film's thinning and inner displacements and each slab's far face, which DFT holds as they are. r²SCAN+rVV10 in our DFT code (PAW, 480 eV, dipole correction) relaxed up to 6 Å on each side of the interface, and the same atoms of each slab alone, for up to three pairs of endings. The values are those of the pair with the highest work of separation less the cost of its two cuts, which is the potential's less what the bare slabs gain in DFT. Band edges are those of the unstrained bulk crystals in HSE06, plus any spin–orbit shift from r²SCAN in VASP, lined up by the atoms' potentials in each slab's middle, and followed to the interface along any field there.", "check_against_measurements": {"summary": "The valence offsets were compared with published measurements on 103 pairs, whatever face was measured, and the conduction offsets on 40, many of them derived from measured gaps. They were 0.91 and 0.93 eV off (root mean square). Half of the valence offsets were within 0.38 eV, but 19 missed by over 1 eV, and the worst by 3.9 eV. Sorted afterwards, those with a face that is said to be made neutral by a partly filled plane, or with a warning of a field, did no better than predicting no change, and those with a gap of over 6 eV were about 1.2 eV off. The work and the dipole are unchecked. About a fifth of the library was added after this comparison: most of its magnets, ordered alloys and semimetals, every crystal of over 24 atoms, and those with Pr, Nd or a noble gas.", "properties": {"valence offset": {"bar": "missed, with a mean error in a change of 0.92 eV, against a bar of 0.35 and 1.76 for predicting no change", "least_change_taken_as_resolved": "0.95 eV"}, "conduction offset": {"bar": "missed, with a mean error in a change of 0.70 eV, against a bar of 0.35 and 1.42 for predicting no change", "least_change_taken_as_resolved": "0.95 eV"}}}, "known_limit": "Our DFT code often warns that a k-mesh, which is shifted off Γ, lacks the crystal's symmetry. For 107 bulk crystals with that warning, the HSE06 gaps were within 0.1 eV of VASP's. Its effect on the slabs is untested.", "warnings": ["Only those faces of PbZrO₃ that have small cells were tried, so it may have one of lower energy.", "Nothing tests how far the two crystals would react in time, or whether this interface could be grown. Other faces, endings or oxygen contents can give very different values."], "caution": "Some of these results are doubtful; see the notes after them.", "substrate": {"formula": "BN", "space_group": "F-43m", "lattice_lengths_A": [3.611, 3.611, 3.611], "face": "(110)", "cells_in_the_ending": 1, "outer_planes_before_relaxing": "BN, BN at 1.3 Å, BN at 2.6 Å", "on_the_relaxed_bare_face": "each element's outermost atom lies at a depth of 0.0 Å for N and 0.2 Å for B", "hse06_gap_eV": 5.79, "r2scan_rvv10_gap_without_spin_orbit_coupling_eV": 4.96, "spin_orbit_coupling_included": false, "bare_ionisation_energy_eV": 7.97, "bare_electron_affinity_eV": 2.17}, "film": {"formula": "PbZrO3", "space_group": "Pbam", "lattice_lengths_A": [5.88, 11.804, 8.193], "face": "(100)", "cells_in_the_ending": 1, "outer_planes_before_relaxing": "PbO₂, PbZr₂ at 0.4 Å, O₆ at 1.7 Å, O₂ at 1.9 Å (the cut goes through a plane of Pb₂Zr₄O₂, and leaves it partly filled, with PbZr₂O₂)", "on_the_relaxed_bare_face": "each element's outermost atom lies at a depth of 0.0 Å for O, 0.5 Å for Zr and 0.7 Å for Pb", "note": "The lattice lengths are the unstrained crystal's, and the bare levels the strained film's.", "hse06_gap_eV": 3.53, "r2scan_rvv10_gap_without_spin_orbit_coupling_eV": 3.12, "spin_orbit_coupling_included": true, "bare_ionisation_energy_eV": 5.58, "bare_electron_affinity_eV": 2.05}, "fit": "1 cell of PbZrO₃(100) on 11 of BN(110), with [001] along [3-3-2], in 101.4 Å² and 382 atoms; the film is strained by +3.4% and +1.4% in the plane and −1.7% along its normal", "values": {"valence_offset_eV": 1.79, "conduction_offset_eV": -0.47, "work_of_separation_J_per_m2": 0.69, "shortest_distance_across_A": 1.4, "interface_dipole_eV": -0.59, "alignment": "straddling (type I), with the lower conduction edge in PbZrO₃ and the higher valence edge in PbZrO₃"}, "standard_errors": {}, "definitions": {"valence_offset_eV": "The film's valence edge less the substrate's.", "conduction_offset_eV": "The film's conduction edge less the substrate's.", "work_of_separation_J_per_m2": "The energy to part the interface into two relaxed slabs, with the film still strained.", "shortest_distance_across_A": "The shortest distance between an atom of the substrate and one of the film.", "interface_dipole_eV": "How far joining raises the film's levels against the substrate's, from where a common vacuum level puts them."}, "search": ["the learned potential PET-MAD, with D3's dispersion, relaxed 32 placings of 2 pairs of endings, and has a work of separation of 0.81 J/m² for this one", "BN ends, before relaxing and in one cell of its face, in BN, BN at 1.3 Å, BN at 2.6 Å", "PbZrO₃ ends, before relaxing and in one cell of its face, in PbO₂, PbZr₂ at 0.4 Å, O₆ at 1.7 Å, O₂ at 1.9 Å (the cut goes through a plane of Pb₂Zr₄O₂, and leaves it partly filled, with PbZr₂O₂)"], "other_endings": ["in the same DFT with PbZrO₃ ending in O₂, Pb₂Zr₂ at 0.4 Å, O₆ at 1.7 Å, O₂ at 1.9 Å (the cut goes through a plane of Pb₃Zr₄O₃, and leaves it partly filled, with Pb₂Zr₂O), which ranks 0.04 J/m² behind: valence offset +1.78 eV, conduction offset −0.48 eV, dipole −0.65 eV and work of separation 0.67 J/m², with a bare ionisation energy of 5.54 eV for PbZrO₃ and O–B nearest across (its joined cell's furthest atom, of Pb, moved 0.75 Å; less sure, for the start of a reaction or of mixing)"], "bonding": "shortest distance across 1.40 Å (O–B, the film's atom first); contacts within 1.17 times their covalent radii and 0.7 Å of both atoms' shortest: O–B 1.0 per nm² at 1.40 Å, Zr–N 2.0 per nm² at 2.58–2.67 Å, Zr–B 1.0 per nm² at 2.75 Å", "structure": {"cell_A": [[-7.659, -3.611, 0.0], [5.106, -10.832, 0.0], [0.0, 0.0, 50.4]], "symbols": "B N B N B N B N B N B N B N B N B N B N B N B N B N B N B N B N B N B N B N B N B N B N B N B N B N B N B N B N B N B N B N B N B N B N B N B N B N B N B N B N B N B N B N B N B N B N B N B N B N B N B N B N B N B N B N B N B N B N B N B N B N B N B N B N B N B N B N B N B N B N B N B N B N B N B N B N B N B N B N B N B N B N B N B N B N B N B N B N B N B N B N B N B N B N B N B N B N B N B N B N B N B N B N B N B N B N B N B N B N B N B N B N B N B N B N B N B N B N B N B N B N O Pb O Zr Zr Pb O O O O O O O O O Pb Pb O Zr Zr Zr Zr O Pb Pb O O O O O O O O O O Pb Pb O Zr Zr Zr Zr O Pb Pb O O O O O O O O O O Pb Pb O Zr Zr Zr Zr O Pb Pb O O O O O O O O O O Pb Pb O Zr Zr Zr Zr O Pb Pb O O O O O O O O O O Pb Pb O Zr Zr Zr Zr O Pb Pb O O O O O O O O O O Pb Pb O Zr Zr Zr Zr O Pb Pb O O O O O O O O O Pb Zr Zr O Pb O", "substrate_atoms": 242, "positions_from_the_learned_potential_A": [[-5.11, -3.8, 7.72], [-3.83, -4.46, 7.5], [-3.83, -5.42, 8.72], [-5.11, -6.3, 8.74], [-5.11, -7.22, 10.06], [-3.83, -4.51, 10.05], [-3.83, -5.42, 11.31], [-5.11, -6.32, 11.31], [-5.11, -3.61, 12.59], [-3.83, -4.51, 12.59], [-3.83, -5.42, 13.87], [-5.11, -6.32, 13.87], [-5.11, -7.22, 15.14], [-3.83, -4.51, 15.14], [-3.83, -5.42, 16.42], [-5.11, -6.32, 16.42], [-5.11, -7.23, 17.67], [-3.83, -4.51, 17.71], [-3.84, -5.42, 19.01], [-5.12, -6.3, 18.99], [-5.11, -7.42, 20.0], [-3.9, -4.49, 20.26], [-0.0, -11.02, 7.72], [1.28, -11.68, 7.5], [-3.83, -1.81, 8.72], [-5.11, -2.69, 8.74], [-5.11, -3.61, 10.06], [1.28, -11.74, 10.05], [-3.83, -1.81, 11.31], [-5.11, -2.71, 11.31], [-0.0, -10.83, 12.59], [1.28, -11.73, 12.59], [-3.83, -1.81, 13.87], [-5.11, -2.71, 13.87], [-5.11, -3.61, 15.14], [1.28, -11.73, 15.14], [-3.83, -1.81, 16.42], [-5.11, -2.71, 16.42], [-5.1, -3.62, 17.65], [1.28, -11.73, 17.69], [-3.81, -1.8, 19.01], [-5.1, -2.66, 18.97], [-5.11, -3.76, 19.93], [1.27, -11.65, 20.24], [-2.55, -7.41, 7.72], [-1.28, -8.07, 7.5], [-1.28, -9.03, 8.72], [-2.55, -9.91, 8.74], [-2.55, -10.84, 10.06], [-1.28, -8.13, 10.05], [-1.28, -9.03, 11.31], [-2.55, -9.93, 11.31], [-2.55, -7.22, 12.59], [-1.28, -8.12, 12.59], [-1.28, -9.03, 13.87], [-2.55, -9.93, 13.87], [-2.55, -10.83, 15.14], [-1.28, -8.12, 15.14], [-1.28, -9.03, 16.42], [-2.55, -9.93, 16.42], [-2.56, -10.83, 17.67], [-1.28, -8.13, 17.69], [-1.28, -9.02, 18.99], [-2.56, -9.9, 18.99], [-2.55, -11.0, 20.01], [-1.28, -8.07, 20.23], [-2.55, -3.8, 7.72], [-1.28, -4.46, 7.5], [-1.28, -5.42, 8.72], [-2.55, -6.3, 8.74], [-2.55, -7.22, 10.06], [-1.28, -4.51, 10.05], [-1.28, -5.42, 11.31], [-2.55, -6.32, 11.31], [-2.55, -3.61, 12.59], [-1.28, -4.51, 12.59], [-1.28, -5.42, 13.87], [-2.55, -6.32, 13.87], [-2.55, -7.22, 15.14], [-1.28, -4.51, 15.14], [-1.28, -5.42, 16.42], [-2.55, -6.32, 16.42], [-2.56, -7.22, 17.67], [-1.28, -4.51, 17.7], [-1.28, -5.4, 19.01], [-2.56, -6.29, 19.01], [-2.56, -7.4, 20.01], [-1.26, -4.49, 20.24], [2.55, -11.02, 7.72], [-1.28, -0.85, 7.5], [-1.28, -1.81, 8.72], [-2.55, -2.69, 8.74], [-2.55, -3.61, 10.06], [-1.28, -0.9, 10.05], [-1.28, -1.81, 11.31], [-2.55, -2.71, 11.31], [2.55, -10.83, 12.59], [-1.28, -0.9, 12.59], [-1.28, -1.81, 13.87], [-2.55, -2.71, 13.87], [-2.55, -3.61, 15.14], [-1.28, -0.9, 15.14], [-1.28, -1.81, 16.42], [-2.55, -2.71, 16.42], [-2.55, -3.6, 17.72], [-1.28, -0.9, 17.7], [-1.29, -1.83, 19.0], [-2.56, -2.68, 19.01], [-2.57, -3.68, 20.39], [-1.27, -0.85, 20.3], [-0.0, -7.41, 7.72], [1.28, -8.07, 7.5], [1.28, -9.03, 8.72], [-0.0, -9.91, 8.74], [0.0, -10.84, 10.06], [1.28, -8.13, 10.05], [1.28, -9.03, 11.31], [0.0, -9.93, 11.31], [0.0, -7.22, 12.59], [1.28, -8.12, 12.59], [1.28, -9.03, 13.87], [0.0, -9.93, 13.87], [0.0, -10.83, 15.14], [1.28, -8.12, 15.14], [1.28, -9.03, 16.42], [0.0, -9.93, 16.42], [0.0, -10.83, 17.67], [1.27, -8.13, 17.7], [1.27, -9.03, 19.01], [-0.01, -9.91, 18.99], [-0.0, -11.01, 20.02], [1.27, -8.06, 20.25], [-0.0, -3.8, 7.72], [1.28, -4.46, 7.5], [1.28, -5.42, 8.72], [-0.0, -6.3, 8.74], [0.0, -7.22, 10.06], [1.28, -4.51, 10.05], [1.28, -5.42, 11.31], [0.0, -6.32, 11.31], [0.0, -3.61, 12.59], [1.28, -4.51, 12.59], [1.28, -5.42, 13.87], [0.0, -6.32, 13.87], [0.0, -7.22, 15.14], [1.28, -4.51, 15.14], [1.28, -5.42, 16.42], [0.0, -6.32, 16.42], [-0.01, -7.23, 17.67], [1.28, -4.52, 17.69], [1.28, -5.43, 19.0], [0.0, -6.3, 18.99], [0.0, -7.41, 20.0], [1.29, -4.47, 20.24], [-0.0, -0.19, 7.72], [-6.38, -4.46, 7.5], [-6.38, -5.42, 8.72], [-0.0, -2.69, 8.74], [0.0, -3.61, 10.06], [-6.38, -4.51, 10.05], [-6.38, -5.42, 11.31], [0.0, -2.71, 11.31], [0.0, -0.0, 12.59], [-6.38, -4.51, 12.59], [-6.38, -5.42, 13.87], [0.0, -2.71, 13.87], [0.0, -3.61, 15.14], [-6.38, -4.51, 15.14], [-6.38, -5.42, 16.42], [0.0, -2.71, 16.42], [-0.0, -3.62, 17.66], [-6.39, -4.51, 17.69], [-6.39, -5.43, 18.98], [-0.0, -2.69, 19.0], [0.01, -3.84, 20.01], [-6.38, -4.4, 20.2], [-2.55, -11.02, 7.72], [-1.28, -11.68, 7.5], [-1.28, -12.64, 8.72], [-2.55, -13.52, 8.74], [0.0, -0.0, 10.06], [-1.28, -11.74, 10.05], [-1.28, -12.64, 11.31], [-2.55, -13.54, 11.31], [-2.55, -10.83, 12.59], [-1.28, -11.73, 12.59], [-1.28, -12.64, 13.87], [-2.55, -13.54, 13.87], [-7.66, -3.61, 15.14], [-1.28, -11.73, 15.14], [-1.28, -12.64, 16.42], [-2.55, -13.54, 16.42], [-0.01, -0.01, 17.66], [-1.29, -11.73, 17.69], [-1.28, -12.63, 18.99], [-2.56, -13.51, 18.99], [-0.01, -0.15, 20.02], [-1.28, -11.67, 20.24], [2.55, -7.41, 7.72], [-3.83, -11.68, 7.5], [3.83, -9.03, 8.72], [2.55, -9.91, 8.74], [2.55, -10.84, 10.06], [3.83, -8.13, 10.05], [3.83, -9.03, 11.31], [2.55, -9.93, 11.31], [2.55, -7.22, 12.59], [3.83, -8.12, 12.59], [3.83, -9.03, 13.87], [2.55, -9.93, 13.87], [2.55, -10.83, 15.14], [-3.83, -11.73, 15.14], [3.83, -9.03, 16.42], [2.55, -9.93, 16.42], [2.55, -10.83, 17.68], [3.82, -8.13, 17.69], [3.82, -9.02, 19.0], [2.56, -9.91, 19.02], [2.54, -11.02, 20.05], [-3.83, -11.67, 20.28], [-5.11, -7.41, 7.72], [-3.83, -8.07, 7.5], [-3.83, -9.03, 8.72], [2.55, -6.3, 8.74], [2.55, -7.22, 10.06], [-3.83, -8.13, 10.05], [-3.83, -9.03, 11.31], [2.55, -6.32, 11.31], [-5.11, -7.22, 12.59], [-3.83, -8.12, 12.59], [-3.83, -9.03, 13.87], [2.55, -6.32, 13.87], [2.55, -7.22, 15.14], [-3.83, -8.12, 15.14], [-3.83, -9.03, 16.42], [2.55, -6.32, 16.42], [2.54, -7.23, 17.67], [-3.83, -8.13, 17.69], [-3.83, -9.03, 19.0], [2.56, -6.32, 19.0], [2.54, -7.4, 20.03], [-3.83, -8.06, 20.23], [-2.84, -13.41, 42.9], [-6.69, -5.28, 42.27], [0.92, -11.45, 42.85], [2.85, -10.58, 42.39], [-1.0, -12.39, 42.39], [-0.39, -8.71, 42.11], [2.19, -9.17, 41.31], [-1.66, -10.98, 41.32], [-2.33, -8.16, 41.03], [0.43, -6.86, 41.03], [-5.51, -2.96, 41.18], [-1.55, -1.1, 41.2], [-4.88, -5.75, 41.05], [0.19, -3.37, 41.05], [-4.25, -10.44, 39.7], [-1.48, -6.37, 39.89], [-5.57, -7.65, 39.98], [-0.17, -9.16, 39.71], [-4.78, -4.22, 39.68], [-1.05, -2.46, 39.68], [-2.37, -9.7, 39.67], [1.64, -7.81, 39.67], [-2.76, -3.67, 39.56], [-2.92, -13.27, 39.42], [0.79, -11.21, 39.37], [-6.95, -4.72, 39.31], [-1.65, -11.31, 38.48], [2.42, -9.39, 38.48], [-1.9, -1.36, 38.14], [-5.1, -2.87, 38.14], [0.73, -6.63, 38.21], [-2.7, -8.25, 38.21], [-0.05, -3.64, 38.18], [-4.51, -5.74, 38.18], [-2.76, -13.6, 37.08], [-2.92, -3.34, 37.09], [-6.71, -5.21, 37.04], [0.77, -11.16, 36.92], [0.28, -5.17, 36.84], [-3.54, -6.97, 36.84], [2.83, -10.59, 36.76], [-0.99, -12.39, 36.76], [-1.78, -5.74, 36.67], [-4.16, -10.63, 36.56], [-0.36, -8.75, 36.51], [-5.31, -8.18, 36.52], [2.37, -8.98, 35.56], [-1.93, -11.0, 35.56], [-2.52, -8.14, 35.36], [0.54, -6.7, 35.35], [-5.33, -2.85, 35.35], [-1.76, -1.17, 35.36], [-4.35, -5.86, 35.15], [-0.06, -3.84, 35.15], [-4.33, -10.27, 34.19], [-1.61, -6.09, 34.2], [-5.48, -7.83, 34.15], [-0.2, -9.1, 34.04], [-4.82, -4.25, 33.95], [-1.0, -2.46, 33.95], [-2.26, -9.67, 33.87], [1.55, -7.87, 33.87], [-2.75, -3.69, 33.78], [-2.93, -13.24, 33.67], [0.94, -11.5, 33.62], [-6.88, -4.85, 33.62], [-1.8, -11.28, 32.67], [2.49, -9.26, 32.67], [-2.02, -1.28, 32.47], [-5.07, -2.73, 32.46], [0.79, -6.58, 32.47], [-2.78, -8.26, 32.47], [-0.19, -3.56, 32.26], [-4.48, -5.58, 32.26], [-2.76, -13.6, 31.3], [-2.92, -3.34, 31.31], [-6.71, -5.21, 31.26], [0.77, -11.16, 31.15], [0.28, -5.17, 31.06], [-3.54, -6.97, 31.06], [2.83, -10.59, 30.98], [-0.99, -12.39, 30.98], [-1.78, -5.74, 30.89], [-4.16, -10.63, 30.78], [-0.36, -8.75, 30.73], [-5.31, -8.18, 30.74], [2.37, -8.98, 29.78], [-1.93, -11.0, 29.78], [-2.52, -8.14, 29.58], [0.54, -6.7, 29.57], [-5.33, -2.85, 29.58], [-1.76, -1.17, 29.58], [-4.35, -5.86, 29.38], [-0.06, -3.84, 29.37], [-4.33, -10.27, 28.41], [-1.61, -6.09, 28.42], [-5.48, -7.83, 28.37], [-0.2, -9.1, 28.26], [-4.82, -4.25, 28.17], [-1.0, -2.46, 28.17], [-2.26, -9.67, 28.09], [1.55, -7.87, 28.09], [-2.75, -3.69, 28.0], [-2.84, -13.34, 27.79], [0.99, -11.63, 27.83], [-6.85, -4.91, 27.92], [-1.95, -11.17, 26.67], [2.54, -9.05, 26.71], [-1.93, -1.06, 26.82], [-5.26, -2.66, 26.79], [0.78, -6.55, 26.74], [-2.82, -8.25, 26.76], [-0.32, -3.49, 26.46], [-4.46, -5.43, 26.43], [-2.67, -13.7, 25.54], [-2.75, -3.74, 25.52], [-6.7, -5.25, 25.52], [0.8, -11.21, 25.36], [0.34, -5.15, 25.28], [-3.59, -7.03, 25.27], [2.79, -10.57, 25.23], [-0.9, -12.42, 25.15], [-1.8, -5.78, 25.61], [-3.99, -10.78, 25.02], [-0.48, -8.47, 25.06], [-5.47, -7.88, 25.16], [2.91, -9.04, 23.85], [-2.12, -11.45, 23.8], [-2.38, -7.99, 23.96], [0.3, -6.68, 23.91], [-5.45, -2.97, 23.64], [-1.66, -1.07, 23.8], [-3.84, -5.57, 23.61], [-0.71, -4.04, 23.67], [-1.52, -6.19, 22.68], [-4.99, -4.5, 22.51], [-0.99, -2.4, 22.62], [-2.65, -3.05, 21.64], [-3.0, -13.03, 22.56], [-6.67, -5.51, 22.59]], "relaxed_positions_A": [[-5.11, -3.8, 7.72], [-3.83, -4.46, 7.5], [-3.83, -5.42, 8.72], [-5.11, -6.3, 8.74], [-5.11, -7.22, 10.06], [-3.83, -4.51, 10.05], [-3.83, -5.42, 11.31], [-5.11, -6.32, 11.31], [-5.11, -3.61, 12.59], [-3.83, -4.51, 12.59], [-3.83, -5.42, 13.87], [-5.11, -6.32, 13.87], [-5.11, -7.22, 15.14], [-3.83, -4.51, 15.14], [-3.83, -5.42, 16.42], [-5.11, -6.32, 16.42], [-5.11, -7.23, 17.68], [-3.84, -4.52, 17.7], [-3.84, -5.43, 19.02], [-5.12, -6.32, 19.0], [-5.11, -7.43, 20.03], [-3.91, -4.51, 20.27], [-0.0, -11.02, 7.72], [1.28, -11.68, 7.5], [-3.83, -1.81, 8.72], [-5.11, -2.69, 8.74], [-5.11, -3.61, 10.06], [1.28, -11.74, 10.05], [-3.83, -1.81, 11.31], [-5.11, -2.71, 11.31], [0.0, -10.83, 12.59], [1.28, -11.73, 12.59], [-3.83, -1.81, 13.87], [-5.11, -2.71, 13.87], [-5.11, -3.61, 15.14], [1.28, -11.73, 15.14], [-3.83, -1.81, 16.42], [-5.11, -2.71, 16.42], [-5.1, -3.62, 17.67], [1.28, -11.73, 17.69], [-3.8, -1.82, 19.02], [-5.1, -2.67, 18.97], [-5.11, -3.77, 19.94], [1.27, -11.66, 20.23], [-2.55, -7.41, 7.72], [-1.28, -8.07, 7.5], [-1.28, -9.03, 8.72], [-2.55, -9.91, 8.74], [-2.55, -10.84, 10.06], [-1.28, -8.13, 10.05], [-1.28, -9.03, 11.31], [-2.55, -9.93, 11.31], [-2.55, -7.22, 12.59], [-1.28, -8.12, 12.59], [-1.28, -9.03, 13.87], [-2.55, -9.93, 13.87], [-2.55, -10.83, 15.14], [-1.28, -8.12, 15.14], [-1.28, -9.03, 16.42], [-2.55, -9.93, 16.42], [-2.55, -10.84, 17.67], [-1.28, -8.13, 17.69], [-1.27, -9.03, 19.01], [-2.54, -9.91, 18.99], [-2.55, -11.0, 20.03], [-1.27, -8.08, 20.23], [-2.55, -3.8, 7.72], [-1.28, -4.46, 7.5], [-1.28, -5.42, 8.72], [-2.55, -6.3, 8.74], [-2.55, -7.22, 10.06], [-1.28, -4.51, 10.05], [-1.28, -5.42, 11.31], [-2.55, -6.32, 11.31], [-2.55, -3.61, 12.59], [-1.28, -4.51, 12.59], [-1.28, -5.42, 13.87], [-2.55, -6.32, 13.87], [-2.55, -7.22, 15.14], [-1.28, -4.51, 15.14], [-1.28, -5.42, 16.42], [-2.55, -6.32, 16.42], [-2.56, -7.22, 17.68], [-1.28, -4.51, 17.69], [-1.27, -5.4, 19.04], [-2.55, -6.29, 19.01], [-2.55, -7.4, 20.03], [-1.24, -4.49, 20.25], [2.55, -11.02, 7.72], [-1.28, -0.85, 7.5], [-1.28, -1.81, 8.72], [-2.55, -2.69, 8.74], [-2.55, -3.61, 10.06], [-1.28, -0.9, 10.05], [-1.28, -1.81, 11.31], [-2.55, -2.71, 11.31], [2.55, -10.83, 12.59], [-1.28, -0.9, 12.59], [-1.28, -1.81, 13.87], [-2.55, -2.71, 13.87], [-2.55, -3.61, 15.14], [-1.28, -0.9, 15.14], [-1.28, -1.81, 16.42], [-2.55, -2.71, 16.42], [-2.55, -3.61, 17.73], [-1.27, -0.91, 17.7], [-1.29, -1.84, 19.03], [-2.56, -2.7, 19.01], [-2.57, -3.7, 20.41], [-1.27, -0.86, 20.28], [-0.0, -7.41, 7.72], [1.28, -8.07, 7.5], [1.28, -9.03, 8.72], [-0.0, -9.91, 8.74], [0.0, -10.84, 10.06], [1.28, -8.13, 10.05], [1.28, -9.03, 11.31], [0.0, -9.93, 11.31], [0.0, -7.22, 12.59], [1.28, -8.12, 12.59], [1.28, -9.03, 13.87], [0.0, -9.93, 13.87], [0.0, -10.83, 15.14], [1.28, -8.12, 15.14], [1.28, -9.03, 16.42], [0.0, -9.93, 16.42], [0.01, -10.84, 17.68], [1.28, -8.13, 17.69], [1.28, -9.04, 19.02], [0.01, -9.91, 19.0], [0.0, -11.01, 20.03], [1.28, -8.07, 20.24], [-0.0, -3.8, 7.72], [1.28, -4.46, 7.5], [1.28, -5.42, 8.72], [-0.0, -6.3, 8.74], [0.0, -7.22, 10.06], [1.28, -4.51, 10.05], [1.28, -5.42, 11.31], [0.0, -6.32, 11.31], [0.0, -3.61, 12.59], [1.28, -4.51, 12.59], [1.28, -5.42, 13.87], [0.0, -6.32, 13.87], [0.0, -7.22, 15.14], [1.28, -4.51, 15.14], [1.28, -5.42, 16.42], [0.0, -6.32, 16.42], [-0.0, -7.23, 17.68], [1.28, -4.52, 17.69], [1.28, -5.44, 19.01], [0.01, -6.31, 18.99], [0.01, -7.41, 20.01], [1.29, -4.49, 20.23], [-0.0, -0.19, 7.72], [-6.38, -4.46, 7.5], [-6.38, -5.42, 8.72], [-0.0, -2.69, 8.74], [0.0, -3.61, 10.06], [-6.38, -4.51, 10.05], [-6.38, -5.42, 11.31], [0.0, -2.71, 11.31], [0.0, 0.0, 12.59], [-6.38, -4.51, 12.59], [-6.38, -5.42, 13.87], [0.0, -2.71, 13.87], [0.0, -3.61, 15.14], [-6.38, -4.51, 15.14], [-6.38, -5.42, 16.42], [0.0, -2.71, 16.42], [-0.0, -3.63, 17.68], [-6.38, -4.52, 17.69], [-6.38, -5.44, 19.01], [0.0, -2.7, 19.01], [0.01, -3.83, 20.02], [-6.38, -4.41, 20.22], [-2.55, -11.02, 7.72], [-1.28, -11.68, 7.5], [-1.28, -12.64, 8.72], [-2.55, -13.52, 8.74], [0.0, -0.0, 10.06], [-1.28, -11.74, 10.05], [-1.28, -12.64, 11.31], [-2.55, -13.54, 11.31], [-2.55, -10.83, 12.59], [-1.28, -11.73, 12.59], [-1.28, -12.64, 13.87], [-2.55, -13.54, 13.87], [-7.66, -3.61, 15.14], [-1.28, -11.73, 15.14], [-1.28, -12.64, 16.42], [-2.55, -13.54, 16.42], [-0.01, -0.01, 17.68], [-1.27, -11.73, 17.69], [-1.27, -12.63, 19.01], [-2.55, -13.52, 19.0], [-0.01, -0.15, 20.04], [-1.28, -11.68, 20.24], [2.55, -7.41, 7.72], [-3.83, -11.68, 7.5], [3.83, -9.03, 8.72], [2.55, -9.91, 8.74], [2.55, -10.84, 10.06], [3.83, -8.13, 10.05], [3.83, -9.03, 11.31], [2.55, -9.93, 11.31], [2.55, -7.22, 12.59], [3.83, -8.12, 12.59], [3.83, -9.03, 13.87], [2.55, -9.93, 13.87], [2.55, -10.83, 15.14], [-3.83, -11.73, 15.14], [3.83, -9.03, 16.42], [2.55, -9.93, 16.42], [2.56, -10.85, 17.68], [3.83, -8.13, 17.69], [3.83, -9.03, 19.01], [2.56, -9.91, 19.0], [2.55, -11.02, 20.04], [-3.82, -11.67, 20.26], [-5.11, -7.41, 7.72], [-3.83, -8.07, 7.5], [-3.83, -9.03, 8.72], [2.55, -6.3, 8.74], [2.55, -7.22, 10.06], [-3.83, -8.13, 10.05], [-3.83, -9.03, 11.31], [2.55, -6.32, 11.31], [-5.11, -7.22, 12.59], [-3.83, -8.12, 12.59], [-3.83, -9.03, 13.87], [2.55, -6.32, 13.87], [2.55, -7.22, 15.14], [-3.83, -8.12, 15.14], [-3.83, -9.03, 16.42], [2.55, -6.32, 16.42], [2.55, -7.23, 17.68], [-3.83, -8.13, 17.69], [-3.82, -9.04, 19.02], [2.57, -6.31, 18.99], [2.55, -7.4, 20.03], [-3.82, -8.07, 20.24], [-2.89, -13.52, 43.0], [-6.74, -5.4, 42.37], [0.87, -11.57, 42.95], [2.79, -10.7, 42.49], [-1.05, -12.51, 42.49], [-0.44, -8.83, 42.2], [2.13, -9.29, 41.41], [-1.71, -11.09, 41.42], [-2.38, -8.27, 41.13], [0.38, -6.97, 41.13], [-5.56, -3.07, 41.28], [-1.6, -1.22, 41.29], [-4.93, -5.87, 41.15], [0.14, -3.49, 41.15], [-4.3, -10.56, 39.79], [-1.53, -6.48, 39.99], [-5.62, -7.77, 40.08], [-0.22, -9.28, 39.81], [-4.83, -4.33, 39.78], [-1.11, -2.58, 39.77], [-2.42, -9.81, 39.76], [1.59, -7.92, 39.76], [-2.82, -3.78, 39.65], [-2.97, -13.39, 39.52], [0.74, -11.32, 39.46], [-7.0, -4.84, 39.4], [-1.7, -11.43, 38.58], [2.37, -9.51, 38.57], [-1.96, -1.47, 38.24], [-5.15, -2.98, 38.23], [0.68, -6.74, 38.31], [-2.75, -8.37, 38.31], [-0.11, -3.75, 38.28], [-4.56, -5.86, 38.28], [-2.81, -13.71, 37.18], [-2.97, -3.45, 37.19], [-6.76, -5.33, 37.13], [0.72, -11.27, 37.02], [0.23, -5.28, 36.94], [-3.59, -7.09, 36.94], [2.78, -10.7, 36.85], [-1.04, -12.5, 36.85], [-1.84, -5.85, 36.77], [-4.21, -10.74, 36.66], [-0.41, -8.87, 36.6], [-5.37, -8.3, 36.61], [2.32, -9.09, 35.65], [-1.98, -11.11, 35.65], [-2.57, -8.26, 35.45], [0.48, -6.81, 35.45], [-5.38, -2.96, 35.45], [-1.81, -1.28, 35.45], [-4.41, -5.98, 35.25], [-0.11, -3.96, 35.24], [-4.38, -10.38, 34.29], [-1.66, -6.2, 34.29], [-5.53, -7.94, 34.24], [-0.25, -9.21, 34.14], [-4.87, -4.37, 34.05], [-1.05, -2.57, 34.05], [-2.31, -9.78, 33.96], [1.5, -7.99, 33.96], [-2.8, -3.8, 33.88], [-2.98, -13.36, 33.77], [0.89, -11.62, 33.71], [-6.94, -4.97, 33.72], [-1.85, -11.39, 32.76], [2.44, -9.38, 32.76], [-2.07, -1.4, 32.56], [-5.12, -2.84, 32.56], [0.74, -6.69, 32.56], [-2.83, -8.37, 32.56], [-0.24, -3.68, 32.36], [-4.53, -5.7, 32.36], [-2.81, -13.71, 31.4], [-2.97, -3.45, 31.41], [-6.76, -5.33, 31.35], [0.72, -11.27, 31.24], [0.23, -5.28, 31.16], [-3.59, -7.09, 31.16], [2.78, -10.7, 31.07], [-1.04, -12.5, 31.08], [-1.84, -5.85, 30.99], [-4.21, -10.74, 30.88], [-0.41, -8.87, 30.82], [-5.37, -8.3, 30.83], [2.32, -9.09, 29.87], [-1.98, -11.11, 29.87], [-2.57, -8.26, 29.67], [0.48, -6.81, 29.67], [-5.38, -2.96, 29.67], [-1.81, -1.28, 29.67], [-4.41, -5.98, 29.47], [-0.11, -3.96, 29.46], [-4.38, -10.38, 28.51], [-1.66, -6.2, 28.52], [-5.53, -7.94, 28.46], [-0.25, -9.21, 28.36], [-4.87, -4.37, 28.27], [-1.05, -2.57, 28.27], [-2.31, -9.78, 28.18], [1.5, -7.99, 28.19], [-2.8, -3.8, 28.1], [-2.91, -13.45, 27.91], [0.94, -11.77, 27.99], [-6.91, -5.02, 27.98], [-2.0, -11.3, 26.76], [2.52, -9.15, 26.8], [-2.01, -1.19, 26.91], [-5.29, -2.77, 26.88], [0.7, -6.68, 26.81], [-2.87, -8.35, 26.83], [-0.4, -3.61, 26.54], [-4.51, -5.54, 26.52], [-2.72, -13.81, 25.64], [-2.81, -3.84, 25.64], [-6.77, -5.33, 25.63], [0.74, -11.31, 25.44], [0.29, -5.26, 25.37], [-3.66, -7.14, 25.38], [2.71, -10.69, 25.35], [-0.95, -12.51, 25.28], [-1.86, -5.89, 25.63], [-4.06, -10.9, 25.17], [-0.56, -8.56, 25.17], [-5.53, -8.01, 25.24], [2.86, -9.15, 23.98], [-2.19, -11.55, 23.94], [-2.46, -8.08, 24.03], [0.23, -6.78, 23.99], [-5.6, -3.1, 23.69], [-1.63, -1.12, 23.89], [-3.96, -5.68, 23.67], [-0.79, -4.14, 23.77], [-1.64, -6.29, 22.83], [-5.09, -4.62, 22.56], [-1.02, -2.52, 22.73], [-2.65, -3.06, 21.65], [-3.03, -13.17, 22.75], [-6.72, -5.7, 22.53]], "largest_force_eV_per_A": 0.194}, "notes_on_the_results": {"warnings": ["PbZrO₃'s bare levels, and so the dipole, are those of its partly filled plane, and may be far from a real surface's. So may the line-up, where the crystals hardly bond.", "The crystals have begun to react or mix, and the values include that. These atoms have lost at least half of their shortest bonds to their own crystal, and are bonded to the other: 1 O of PbZrO₃ (from Zr to B)."]}, "run_times": ["structure search with the learned potential PET-MAD and D3 (382 atoms): 3,093 s on 16 vCPUs (AMD EPYC).", "r²SCAN+rVV10 potentials and edges of a bulk crystal in our DFT code, 2 runs (2 to 40 atoms): 5 to 16 s each on 16 vCPUs (AMD EPYC, Intel Xeon).", "HSE06 band edges of a bulk crystal in our DFT code (2 atoms): 6 s on 16 vCPUs (AMD EPYC).", "HSE06 band edges of a bulk crystal in our DFT code (40 atoms): 50 s on 60 vCPUs (AMD EPYC).", "r²SCAN+rVV10 relaxation of a slab in our DFT code, 5 runs (140 to 382 atoms): 139 to 2,847 s each on 16 vCPUs (Intel Xeon).", "r²SCAN+rVV10 single point of a slab in our DFT code, 2 runs (382 atoms): 259 to 329 s each on 60 vCPUs (AMD EPYC).", "r²SCAN+rVV10 single point of a slab in our DFT code, 3 runs (140 to 242 atoms): 95 to 179 s each on 16 vCPUs (Intel Xeon)."]}